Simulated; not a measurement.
{"material": "amorphous Si₄₉La₃₈Al₁₃ oxide", "family": "silicate, aluminate and oxynitride glasses", "design": {"Al": 13, "Mg": 0, "Sr": 0, "La": 38, "Y": 0, "Sc": 0, "Ta": 0, "Ti": 0, "nitrogen": 0}, "nominal_atomic_percent": {"Si": 17.85, "La": 13.84, "Al": 4.74, "O": 63.57}, "method": "One small cell of this glass, which a learned potential quenched from the melt. r²SCAN in the DFT code relaxed the atoms without spin, in a cell whose volume the potential had set, and HSE06 was run on the result. A gap lies between a cell's highest filled and lowest empty levels at Γ, so tail and defect states count. The formation energy is from the elements' crystals and O₂ and N₂ molecules, with no correction. The quench is many orders of magnitude faster than any real melt's, and the glass has no hydrogen or pores, so a deposited film may be denser or lighter. This composition may crystallise or unmix when it is really melted.", "check_against_measurements": "None of these values has been checked against measurements.", "atoms_in_the_cell": {"Al": 3, "La": 11, "O": 49, "Si": 14}, "shows_crystalline_order": false, "formation_energy_ev_per_atom": -3.303, "r2scan_gap_ev": 4.731, "hse06_gap_ev": 6.041, "relaxation": {"converged": true, "steps": 8, "energy_change_ev": -0.135, "largest_force_left_ev_per_angstrom": 0.046}, "structure_from_the_learned_potential": {"cubic_cell_side_angstrom": 10.419, "positions_angstrom": {"Al": [[0.819, 5.597, 5.652], [3.273, 4.695, 4.406], [1.222, 1.133, 0.856]], "La": [[4.04, 6.253, 0.4], [0.34, 2.311, 4.264], [4.723, 10.032, 1.107], [8.947, 0.353, 6.976], [8.355, 7.026, 6.064], [6.136, 2.876, 9.722], [8.181, 8.082, 10.306], [4.099, 7.714, 4.925], [8.097, 4.536, 2.103], [0.832, 7.007, 2.604], [6.094, 2.821, 5.604]], "O": [[0.046, 4.062, 2.376], [5.643, 4.081, 7.722], [8.482, 3.726, 8.378], [7.0, 0.651, 5.054], [8.296, 0.008, 10.286], [0.858, 1.193, 6.704], [1.578, 8.105, 8.676], [6.339, 6.866, 4.125], [6.269, 8.302, 1.797], [9.472, 0.397, 4.528], [8.98, 2.568, 6.031], [10.081, 1.128, 1.675], [5.702, 8.022, 9.603], [5.244, 4.406, 1.348], [4.958, 9.388, 7.375], [2.336, 0.84, 4.665], [8.791, 6.443, 8.623], [7.401, 5.097, 10.333], [3.115, 6.213, 3.536], [2.357, 9.373, 6.496], [10.181, 4.868, 6.805], [6.298, 1.364, 7.576], [7.677, 4.755, 5.984], [1.37, 10.367, 10.02], [6.585, 3.282, 3.314], [1.81, 6.9, 6.32], [2.37, 0.595, 2.096], [9.966, 4.69, 10.363], [1.453, 2.802, 0.425], [7.698, 0.437, 2.416], [2.812, 8.329, 0.605], [4.678, 0.752, 9.424], [5.105, 1.876, 1.526], [1.678, 4.237, 4.941], [10.168, 8.661, 6.804], [7.985, 2.497, 0.739], [5.609, 6.873, 7.124], [10.12, 6.382, 4.554], [3.694, 1.191, 6.902], [1.691, 8.852, 3.662], [7.461, 8.694, 7.705], [7.931, 8.8, 3.986], [4.138, 9.642, 3.496], [4.207, 5.156, 5.861], [8.366, 6.911, 2.195], [1.858, 5.408, 0.975], [0.15, 8.147, 0.523], [4.085, 3.351, 3.65], [3.838, 5.669, 8.656]], "Si": [[4.775, 5.398, 7.396], [1.29, 8.249, 7.087], [7.997, 0.035, 3.967], [4.907, 0.552, 7.847], [8.551, 1.017, 1.117], [5.931, 8.244, 8.033], [1.46, 8.759, 10.171], [5.181, 3.191, 2.443], [8.856, 3.98, 6.776], [2.593, 10.151, 3.447], [2.274, 0.581, 6.313], [8.709, 5.031, 9.376], [0.802, 4.181, 0.901], [7.155, 7.702, 3.007]]}}, "structure_relaxed_by_dft": {"cubic_cell_side_angstrom": 10.419, "positions_angstrom": {"Al": [[0.852, 5.615, 5.679], [3.282, 4.709, 4.386], [1.198, 1.144, 0.848]], "La": [[3.937, 6.235, 0.358], [0.411, 2.285, 4.236], [4.755, 9.997, 1.068], [8.952, 0.357, 6.947], [8.363, 7.014, 6.084], [6.064, 2.86, 9.721], [8.177, 8.05, 10.311], [4.077, 7.734, 4.894], [8.05, 4.513, 2.051], [0.802, 7.074, 2.633], [6.125, 2.821, 5.599]], "O": [[10.407, 4.022, 2.395], [5.644, 4.076, 7.675], [8.509, 3.676, 8.335], [7.085, 0.612, 5.117], [8.223, 10.385, 10.321], [0.88, 1.249, 6.696], [1.583, 8.077, 8.736], [6.344, 6.895, 4.106], [6.319, 8.34, 1.784], [9.542, 0.37, 4.499], [9.002, 2.575, 5.949], [10.044, 1.118, 1.628], [5.672, 8.025, 9.591], [5.206, 4.398, 1.348], [4.97, 9.39, 7.351], [2.387, 0.834, 4.698], [8.758, 6.396, 8.581], [7.36, 5.047, 10.275], [3.133, 6.229, 3.521], [2.346, 9.398, 6.581], [10.195, 4.887, 6.814], [6.303, 1.375, 7.575], [7.694, 4.738, 5.971], [1.389, 10.38, 10.015], [6.562, 3.239, 3.3], [1.832, 6.923, 6.357], [2.294, 0.624, 2.146], [9.911, 4.703, 10.393], [1.436, 2.82, 0.44], [7.685, 0.494, 2.457], [2.793, 8.346, 0.667], [4.679, 0.737, 9.405], [5.064, 1.856, 1.507], [1.688, 4.263, 4.93], [10.178, 8.668, 6.868], [7.925, 2.465, 0.714], [5.627, 6.871, 7.118], [10.148, 6.421, 4.598], [3.707, 1.196, 6.911], [1.823, 8.825, 3.739], [7.458, 8.698, 7.711], [7.98, 8.802, 3.967], [4.2, 9.707, 3.452], [4.221, 5.185, 5.833], [8.381, 6.901, 2.199], [1.796, 5.417, 1.029], [0.133, 8.205, 0.562], [4.059, 3.337, 3.638], [3.828, 5.658, 8.623]], "Si": [[4.781, 5.4, 7.367], [1.298, 8.248, 7.148], [8.047, 0.03, 3.966], [4.924, 0.543, 7.832], [8.509, 1.003, 1.115], [5.928, 8.243, 8.024], [1.455, 8.776, 10.209], [5.154, 3.172, 2.432], [8.892, 3.968, 6.748], [2.644, 10.171, 3.457], [2.281, 0.588, 6.343], [8.69, 4.986, 9.34], [0.753, 4.181, 0.929], [7.18, 7.712, 2.998]]}}, "run_times": ["a learned potential's quench at 7 K/ps in LAMMPS, 4 melts to a run, 4 runs (398 atoms): 3,718 to 3,807 s each on 4 vCPUs (AMD EPYC).", "a learned potential's quench of 6 small cells in LAMMPS (77 atoms): 210 s on 4 vCPUs (AMD EPYC).", "r²SCAN relaxation, 6 runs (77 to 82 atoms): 32 to 75 s each on 16 vCPUs (AMD EPYC, Intel Xeon).", "r²SCAN single point, 6 runs (77 to 82 atoms): 7 to 32 s each on 16 vCPUs (AMD EPYC, Intel Xeon).", "HSE06 single point, 6 runs (77 to 82 atoms): 51 to 130 s each on 16 vCPUs (AMD EPYC, Intel Xeon)."]}